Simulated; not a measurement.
{"title": "Diffusion of Os through IrO₂, as an interstitial", "series": ["Guests in IrO₂, between the sites", "Os in conducting borides, oxides and phosphides, between the sites"], "method": "Plane-wave PAW DFT in our DFT code, in a neutral periodic cell of the ideal crystal, of fixed size, at 0 K, with no zero-point energy or spin–orbit coupling. The learned potential PET-MAD-S 1.6 proposed starting structures, and gives none of the values. r²SCAN relaxed them with quicker settings: a 2×2×2 k-mesh, a smearing of 0.2 eV, coarser grids, larger cores for a host's late metals, and plane waves that fade out around 390 eV. r²SCAN's energies are single points at those structures, on a 5×5×5 mesh (interpolated from a coarser one) with that cutoff at 570 eV and a search for lower electronic and magnetic states, and are extrapolated from a smearing of 0.1 eV to none. PBEsol, RPBE and optB86b-vdW gave single points on the coarse mesh, with spin only where r²SCAN has moments and with those structures stretched to each one's own lattice, and take r²SCAN's correction for the mesh.", "search": "The potential found 14 forms and tried 43 paths between them. r²SCAN then made 22 relaxations, screened the saddles that could matter by single points, and made 11 climbing-image elastic bands, from bent starts. No saddle's vibrations were calculated. The search lets the guest push out a host atom that stays near, but adds no other defect to the ideal crystal. This is diffusion through the perfect lattice, while in a real film grain boundaries are often much faster.", "definitions": "The migration barrier is the highest saddle of the lowest path found on which the guest can travel without end, over the defect's lowest form. The highest saddle over the guest's own element is the solution energy plus the barrier. The guest comes from hexagonal close-packed Os. A relaxation volume is by how much the defect would swell the crystal at a fixed shape (which the bulk modulus also assumes), and directions are on the conventional cell's three axes.", "known_errors": "Interstitials' barriers in compounds haven't been checked against measurements. In tests, a final mesh 1.6 times as dense moved 9 barriers by 0.01 eV on average (0.4% of their size, and 0.03 eV at most), and 21 vacancies' formation energies by 0.03 eV on average (1.4% of their size, and 0.13 eV at most). Cells of twice the size moved 14 barriers by 0.09 eV on average (3.0% of their size, and 0.39 eV at most), and 12 vacancies' formation energies by 0.07 eV on average (2.3% of their size, and 0.29 eV at most). VASP in our DFT code's place moved 7 barriers by 0.01 eV on average (0.3% of their size, and 0.02 eV at most), and 4 vacancies' formation energies by 0.01 eV on average (0.3% of their size, and 0.02 eV at most). The search can miss a lower path or form. Of 53 routes that a test searched again, twice as hard and with other potentials, 4 ended with a saddle or a resting form over 0.1 eV lower, and 2 with one that much higher, by up to 23% of the barrier. ", "doubts": ["Some of these results are doubtful; see the notes after them."], "host": {"name": "IrO₂", "structure": "rutile", "space_group": "P4_2/mnm (136)", "r²SCAN lattice constants, Å": [4.488, 4.488, 3.161], "r²SCAN bulk modulus, GPa": 305, "supercell": "144 sites, at least 12.69 Å from their images", "formation energy, eV per atom": {"r²SCAN": -0.95, "PBEsol": -0.88, "RPBE": -0.61, "optB86b-vdW": -0.95}, "r²SCAN mean Bader charges, e": {"Ir": 1.86, "O": -0.93}, "r²SCAN chemical potentials, in eV from the pure elements'": {"Ir-rich": {"Ir": 0.0, "O": -1.43}, "O-rich": {"Ir": -2.86, "O": 0.0}}}, "values": {"migration barrier, eV": {"r²SCAN": 0.39, "PBEsol": 0.48, "RPBE": 0.47, "optB86b-vdW": 0.5}, "solution energy, eV": {"r²SCAN": 5.6, "PBEsol": 5.83, "RPBE": 5.59, "optB86b-vdW": 5.59}, "highest saddle over the guest's own element, eV": {"r²SCAN": 5.99, "PBEsol": 6.31, "RPBE": 6.07, "optB86b-vdW": 6.09}, "directions": "That barrier is for travel along [0 0 1] or any equivalent.", "migration barrier in all three dimensions, eV": {"r²SCAN": 1.59, "PBEsol": 1.64, "RPBE": 1.52, "optB86b-vdW": 1.62}, "with the guest never resting on a host atom's site": {"lowest such form over the lowest of all, eV": {"r²SCAN": 0.19, "PBEsol": 0.46, "RPBE": 0.37, "optB86b-vdW": 0.46}, "migration barrier from that form, eV": {"r²SCAN": 0.2, "PBEsol": 0.03, "RPBE": 0.1, "optB86b-vdW": 0.05}}, "agreement": "r²SCAN, PBEsol, RPBE and optB86b-vdW put the migration barrier from 0.39 to 0.50 eV, a spread of 28% of r²SCAN's value."}, "rates": {"about": "Each is log₁₀ of a rate in s⁻¹, as ν exp(−E/kT) with that functional's energy. ν is 2.9 THz, the frequency in a sine-shaped well of the limiting hop's r²SCAN height, length and mass. That leaves out the entropy and the number of equivalent hops, which can add two or more decades, and an error of 0.1 eV is 0.75 decades at 400 °C.", "one interstitial's passages over the highest saddle": {"100 °C": {"r²SCAN": 7.3, "PBEsol": 5.9, "RPBE": 6.1, "optB86b-vdW": 5.7}, "400 °C": {"r²SCAN": 9.6, "PBEsol": 8.9, "RPBE": 8.9, "optB86b-vdW": 8.7}, "800 °C": {"r²SCAN": 10.7, "PBEsol": 10.2, "RPBE": 10.2, "optB86b-vdW": 10.1}}}, "the lowest form, in r²SCAN": {"form": "The guest is on a site of Ir, 0.12 Å from its centre. An atom of Ir (2.4 Å from the guest) lies off the sites, 2.02 Å from an atom of O.", "guest's nearest atoms' distances, Å": {"O": [1.88, 1.94, 1.99, 2.01, 2.11, 2.12], "Ir": [2.44]}, "guest's Bader charge, e": 1.93, "guest's Bader volume, Å³": 11.3, "guest's moment, μB": 0.0, "relaxation volume, Å³": 15.0, "atoms around the guest (x y z from it, Å)": "O 1.32 1.34 0.04; O 0.77 -0.89 -1.54; O 0.78 -0.88 1.61; O -0.91 0.86 -1.57; O -1.35 -1.62 -0.04; O -0.79 0.96 1.71; Ir -2.30 -0.05 0.82; Ir -0.10 -0.05 -3.14; Ir -0.04 -0.05 3.25; O 3.00 -1.44 0.04; O 1.28 -3.16 0.04; O -1.50 3.09 0.05; Ir 2.16 2.20 -1.55; Ir 2.17 2.20 1.64"}, "the highest saddle, in r²SCAN": {"on a hop in which": "the guest moves 0.79 Å", "guest's nearest atoms' distances, Å": {"O": [1.99, 1.99, 2.06, 2.06], "Ir": [2.46, 2.46]}, "guest's Bader charge, e": 1.38, "guest's Bader volume, Å³": 12.3, "guest's moment, μB": 0.0, "relaxation volume, Å³": 14.4, "atoms around the guest (x y z from it, Å)": "O 1.09 -1.59 0.45; O -1.09 1.59 0.45; O 1.45 0.90 -1.16; O -1.45 -0.90 -1.16; Ir 2.42 0.03 0.48; Ir -2.42 -0.03 0.48; Ir 0.05 -2.33 -1.18; Ir -0.05 2.33 -1.18; O -1.49 -0.93 2.06; O 1.49 0.93 2.06; Ir -0.01 2.28 2.04; Ir 0.01 -2.28 2.04; O 0.90 -1.41 -2.75; O -0.90 1.41 -2.75; O 0.83 3.14 0.44; O -0.83 -3.14 0.44; O 3.17 -0.84 -1.15; O -3.17 0.84 -1.15"}, "path": {"about": "Energies here are r²SCAN's with the quicker settings, over form A, which is the lowest with the final ones. These hops can be repeated without end, and each round advances the guest by 1.58 Å along [0 0 1] on average.", "forms": {"A": {"energy, eV": 0.0, "form": "The guest is on a site of Ir, 0.12 Å from its centre. An atom of Ir (2.4 Å from the guest) lies off the sites, 2.02 Å from an atom of O."}, "B": {"energy, eV": 0.19, "form": "The guest lies off the sites, 1.63 Å from the nearest."}, "C": {"energy, eV": 0.37, "form": "The guest lies off the sites, 1.81 Å from the nearest."}}, "hops": [{"from": "B", "to": "C", "in which": "the guest moves 0.79 Å", "top, eV": 0.4}, {"from": "C", "to": "B", "in which": "the guest moves 0.79 Å", "top, eV": 0.4}]}, "notes_on_the_results": {"doubts": ["The final run for another saddle fell 0.10 eV into another electronic or magnetic state, and the atoms weren't relaxed again."]}, "run_times": ["r²SCAN relaxation of the perfect supercell, in our DFT code (144 atoms): 59 s on 16 vCPUs (AMD EPYC).", "r²SCAN single points at the full cutoff, on the fine mesh with a search for lower electronic states, and on the coarse mesh, in our DFT code (144 atoms): 539 s on 32 vCPUs (AMD EPYC).", "single points in PBEsol, RPBE, optB86b-vdW, in our DFT code (144 atoms): 159 s on 8 vCPUs (AMD EPYC).", "relaxations of a reference crystal or molecule in each functional, in our DFT code, 8 runs (1 to 6 atoms): 8 to 46 s each on 8 vCPUs (AMD EPYC).", "a search for forms and paths with the learned potential PET-MAD-S 1.6, which only proposes structures (145 atoms): 1,081 s on 8 vCPUs (AMD EPYC).", "a stretch of the search for the lowest path, which is many r²SCAN relaxations and elastic bands, in our DFT code (145 atoms): 440 s on one H100.", "r²SCAN single points at the full cutoff, on the fine mesh with a search for lower electronic states, and on the coarse mesh, in our DFT code, 5 runs (145 atoms): 59 to 92 s each on one H100.", "single points in PBEsol, RPBE, optB86b-vdW, in our DFT code (145 atoms): 69 s on one H100."]}